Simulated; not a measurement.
{"formula": "La3Ni4In4", "space_group": "Immm", "property": "Bader charges", "method": {"name": "r²SCAN, with Bader's analysis of the density", "program": "our DFT code", "known_error": "In our tests on over 100 crystals, our DFT code's and VASP's mean charges of an element differed by 0.01 e in the median, and by about 0.3 e at most, in perchlorates, where our DFT code's match a calculation with all the electrons."}, "notes": ["Sites are numbered by element in the order of the structure's list, and are given only where an element's atoms differ by 0.05 e or more.", "A Bader charge is not an oxidation state: in a salt it's usually smaller, and in an alloy it also counts how the atoms share the space.", "Our own script averages the atoms' charges, and gives any maximum of the density on a bond between two like atoms of a non-metal or metalloid to those atoms.", "Electrons between the atoms, as in an electride, count as an atom's unless the density has a maximum there."], "values": {"mean_charges_e": {"La": 1.33, "Ni": -0.85, "In": -0.15}, "charges_of_unlike_sites_e": {"La1": 1.44, "La2": 1.28, "Ni1": -0.97, "Ni2": -0.74}, "mean_basin_volumes_Å3": {"La": 22.7, "Ni": 19.2, "In": 22.3}}, "structure": {"cell": {"a": 4.145, "b": 7.804, "c": 14.475}, "sites": [["La", "2a", 0, 0, 0], ["La", "4j", 0.5, 0, 0.3847], ["Ni", "4h", 0, 0.194, 0.5], ["Ni", "4i", 0, 0, 0.227], ["In", "8l", 0, 0.3071, 0.3261]], "relaxed_in": "r²SCAN", "starting_structure": "a guess, made by putting other elements into a known structure and scaling its cell"}, "ground_state": {"method": "r²SCAN", "program": "our DFT code", "energy_above_hull_meV_per_atom": 72, "magnetic_order": "none"}, "run_times": {"this_property": ["Our DFT code, r²SCAN single point with Bader charges (11 atoms, 432 k-points): 20 s on 16 vCPUs (AMD EPYC)."]}}